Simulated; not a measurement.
{"property": "nucleation of a metal on a surface: a small cluster, flat against heaped", "metal": "Ta", "atoms": 4, "substrate": "bare MgO(100)", "series": ["Ta clusters on bare MgO(100), by the number of atoms", "Clusters of 4 atoms on bare MgO(100), by the metal", "Clusters of 4 Ta atoms, by the substrate"], "slab": "The slab was cut from the bulk crystal, with 3 planes, of which the lowest is held. Its back is bare and relaxed. Its cell has 96 atoms.", "method": "Plane-wave PAW DFT, with a dipole correction, a 2×2 k-mesh shifted off Γ and 0.03 eV of Gaussian smearing, from which the energies are extrapolated to none. r²SCAN+rVV10 (cutoff 570 eV) chose the structures. PBEsol (510 eV) and rev-vdW-DF2 (510 eV) relaxed those again wherever they give a value, with no wider search. All are on r²SCAN+rVV10's lattice. HSE06+D3(BJ) (510 eV) gives single points on r²SCAN+rVV10's structures. In the DFT code each final energy had a search for lower electronic states with collinear spins, which doesn't try every magnetic order. There is no spin–orbit, zero-point or thermal term, and no vibrations were calculated. The free atom is in each method's lowest state, which needn't be the real atom's.", "search": "The learned potentials PET-MAD-S v1.6.0 and PET-OMat-S v1.0.0 (with D3) and a third one relaxed 450 random, grown and altered starts, and any that split or came within 4.3 Å of its periodic image was dropped. r²SCAN+rVV10 at 450 eV on a 1×1 k-mesh shifted off Γ began to relax 13 of their low structures, and went on with 4, of which 3 had the full settings. A potential also chose some of the relaxations' steps, but every structure here ends on DFT's own forces (at most 0.06 eV/Å, or 0.08 in the other relaxed methods).", "definitions": "A cluster is heaped if an atom sits on top of others, or stands over 1.2 Å above one and clearly further from the slab, so an upright one counts. Any other is called flat, and can be tilted, puckered or even three-dimensional. Either may be a saddle. One under which a bond of the slab has parted counts apart, as reacted. Reactions, alloying and defects weren't searched for. But for their difference, the energies are of the lower of flat and heaped, and a positive binding is a gain.", "known_errors": "This method missed our own marks against measurements. In r²SCAN+rVV10, dimers' binding on metals had a median error of 47% (0.09 eV; always guessing the measured median gives 34%), too strong in 6 of 14, with the right sign in 10 of 11 changes over 0.1 eV. Lone atoms' binding, nearly all on metals, had a median error of 26% (0.53 eV; always guessing the measured median gives 15%), too strong in 21 of 26, with the right sign in 48 of 62 changes over 0.1 eV. Whether the flat cluster of six is the lower gave the observed wetting in 50 of 59 pairs, and wrongly said 'wets' in 9 and 'does not wet' in 0, while guessing that metals alone are wetted gets 50. No nitride, silica or passivated face was among these. A search of twice the effort from another seed, on 25 random pairs of this sort, ended over 0.1 eV lower for 8 of 129 structures and as much higher for 1 (by at most 1.2 eV, or 11% of that one's binding against free atoms). It found 6 forms that the first hadn't, and missed 3. With a denser mesh (and a metal one layer thicker) or a wider sheet, the binding per atom of 12 clusters of four against free atoms moved by at most 0.09 eV (2%). Heaped less flat moved by at most 0.11 eV (10% of its mean size), but for one case whose new search missed the lowest heap, by 2.0 eV.", "energies_eV": {"heaped less flat, for the whole cluster (positive if flat is lower)": {"r²SCAN+rVV10": 0.76, "PBEsol": 1.01, "rev-vdW-DF2": 0.83, "HSE06+D3(BJ)": 0.88}, "binding per atom, against lone adatoms": {"r²SCAN+rVV10": 3.09, "PBEsol": 3.51, "rev-vdW-DF2": 3.23, "HSE06+D3(BJ)": 2.86}, "binding of the last atom, against a lone adatom": {"r²SCAN+rVV10": 5.13, "PBEsol": 5.83, "rev-vdW-DF2": 5.27}, "energy per atom over the bulk metal": {"r²SCAN+rVV10": 3.27, "PBEsol": 3.21, "rev-vdW-DF2": 3.12}, "binding per atom, against free atoms": {"r²SCAN+rVV10": 5.03, "PBEsol": 5.72, "rev-vdW-DF2": 5.13, "HSE06+D3(BJ)": 4.97}, "binding against two clusters, of 2 and 2 atoms": {"r²SCAN+rVV10": 4.78, "PBEsol": 5.0, "rev-vdW-DF2": 4.67, "HSE06+D3(BJ)": 4.49}}, "agreement_on_the_sign": {"heaped less flat, for the whole cluster (positive if flat is lower)": "all 4 methods agree", "binding per atom, against lone adatoms": "all 4 methods agree"}, "structures_in_r²SCAN+rVV10": {"surface_cell_ang": [[11.87, 0.0], [0.0, 11.87]], "flat": {"shape": "planar", "raised_atoms": 0, "distances_between_neighbours_ang": [2.44, 2.44, 2.44, 2.44, 2.8], "each_atom's_nearest_in_the_slab_ang": ["O 2.11", "O 2.25", "O 2.25", "O 2.11"], "heights_over_the_clean_slab's_highest_atom_but_H_ang": [2.15, 2.23, 2.23, 2.15], "largest_move_of_a_slab_atom_but_H_ang": 0.16, "bader_charge_e": -0.18, "atoms'_Hirshfeld_moments_muB": [0.4, 0.5, 0.5, 0.4], "moment_of_the_cell_muB": 2.0, "highest_filled_and_lowest_empty_level_on_the_mesh_from_the_vacuum_eV": [-3.6, -3.08], "binding_within_the_cluster_lifted_off_and_frozen_eV": 14.61, "binding_of_that_frozen_cluster_to_the_slab_eV": 5.52, "distance_to_its_periodic_image_ang": 9.5, "atoms_from_its_middle_ang": ["Ta -1.42 -1.42 -0.04", "Ta 0.99 -0.99 0.04", "Ta -0.99 0.99 0.04", "Ta 1.42 1.42 -0.04"], "nearest_slab_atoms_ang": ["O 1.57 1.57 -2.14", "O -1.57 -1.57 -2.14", "O 1.49 -1.49 -2.10", "O -1.49 1.49 -2.10", "Mg 0.00 0.00 -2.32", "Mg 0.01 -3.08 -2.11", "Mg 3.08 -0.01 -2.12", "Mg -3.08 0.01 -2.11", "Mg -0.01 3.08 -2.12", "Mg -3.04 -3.04 -2.24", "Mg 3.04 3.04 -2.24"]}, "heaped": {"shape": "three-dimensional", "raised_atoms": 1, "distances_between_neighbours_ang": [2.5, 2.5, 2.6, 2.6, 2.65, 2.69], "each_atom's_nearest_in_the_slab_ang": ["O 2.09", "O 2.20", "O 2.20", "Mg 4.59"], "heights_over_the_clean_slab's_highest_atom_but_H_ang": [2.14, 2.29, 2.29, 4.4], "largest_move_of_a_slab_atom_but_H_ang": 0.24, "bader_charge_e": -0.07, "atoms'_Hirshfeld_moments_muB": [0.6, 0.7, 0.7, 1.6], "moment_of_the_cell_muB": 4.0, "highest_filled_and_lowest_empty_level_on_the_mesh_from_the_vacuum_eV": [-3.54, -2.82], "binding_within_the_cluster_lifted_off_and_frozen_eV": 15.74, "binding_of_that_frozen_cluster_to_the_slab_eV": 3.63, "distance_to_its_periodic_image_ang": 9.4, "atoms_from_its_middle_ang": ["Ta -0.99 -0.99 -0.64", "Ta 1.45 -0.45 -0.49", "Ta -0.45 1.45 -0.49", "Ta -0.01 -0.01 1.62"], "nearest_slab_atoms_ang": ["O -1.09 -1.09 -2.73", "O 2.03 -0.90 -2.56", "O -0.90 2.03 -2.56", "Mg 0.62 0.62 -2.89", "Mg -2.57 0.51 -2.69", "Mg 0.51 -2.58 -2.69", "Mg -2.55 -2.55 -2.85", "Mg 3.55 0.59 -2.79", "Mg 0.59 3.55 -2.79"]}}, "states_in_HSE06+D3(BJ)": {"flat": {"moment_of_the_cell_muB": 2.0, "highest_filled_and_lowest_empty_level_on_the_mesh_from_the_vacuum_eV": [-3.59, -2.8]}, "heaped": {"moment_of_the_cell_muB": 4.0, "highest_filled_and_lowest_empty_level_on_the_mesh_from_the_vacuum_eV": [-3.46, -2.6]}, "clean slab": {"band_edges_from_the_vacuum_on_a_2x2_mesh_through_Gamma_eV": [-6.11, -1.22]}, "D3's_part_of_heaped_less_flat_which_can_jump_with_coordination_eV": 0.42}, "lone_adatom": {"binding_against_the_free_atom_eV": {"r²SCAN+rVV10": 1.95, "PBEsol": 2.21, "rev-vdW-DF2": 1.9, "HSE06+D3(BJ)": 2.11}, "in_r²SCAN+rVV10": {"each_atom's_nearest_in_the_slab_ang": ["O 1.97"], "heights_over_the_clean_slab's_highest_atom_but_H_ang": [2.18], "largest_move_of_a_slab_atom_but_H_ang": 0.21, "bader_charge_e": -0.09, "atoms'_Hirshfeld_moments_muB": [2.7], "moment_of_the_cell_muB": 3.0, "highest_filled_and_lowest_empty_level_on_the_mesh_from_the_vacuum_eV": [-3.09, -2.08]}}, "free_atom's_unpaired_electrons": {"r²SCAN+rVV10": 3.0, "PBEsol": 3.0, "rev-vdW-DF2": 3.0, "HSE06+D3(BJ)": 3.0}, "bulk_metal_cohesive_energy_eV": {"r²SCAN+rVV10": 8.3, "PBEsol": 8.93, "rev-vdW-DF2": 8.26}, "clean_slab_in_r²SCAN+rVV10": {"band_edges_from_the_vacuum_on_a_2x2_mesh_through_Gamma_eV": [-5.46, -1.36]}, "other_runs": "Those of the lone adatom, the clean slab and the other references are in this pair's record of two atoms, and each smaller cluster's in its own.", "run_times": ["relaxations with a learned potential, and not DFT, 5 runs (100 atoms): 1 to 14 s each on one shared H100.", "search for a cluster's structures on the learned potential PET-MAD-S v1.6.0 (100 atoms): 378 s on 8 vCPUs (Intel Xeon).", "search for a cluster's structures on the learned potential PET-OMat-S v1.0.0 (100 atoms): 288 s on 8 vCPUs (AMD EPYC).", "r²SCAN+rVV10 points of a first look at a cluster, in the DFT code, 6 runs (100 atoms): 190 to 385 s each on 8 vCPUs (AMD EPYC).", "r²SCAN+rVV10 points of a first look at a cluster (first steps chosen on PET-MAD-S v1.6.0, corrected to them), in the DFT code, 4 runs (100 atoms): 200 to 432 s each on 8 vCPUs (AMD EPYC).", "r²SCAN+rVV10 points of a first look at a cluster (first steps chosen on PET-OMat-S v1.0.0, corrected to them), in the DFT code, 3 runs (100 atoms): 259 to 374 s each on 8 vCPUs (AMD EPYC).", "r²SCAN+rVV10 points that relax a cluster (first steps chosen on PET-MAD-S v1.6.0, corrected to them), in the DFT code, 4 runs (100 atoms): 67 to 165 s each on 8 vCPUs (AMD EPYC).", "r²SCAN+rVV10 points that relax a cluster, with the search for lower states (first steps chosen on PET-MAD-S v1.6.0, corrected to them), in the DFT code, 3 runs (100 atoms): 544 to 1,054 s each on 16 vCPUs (AMD EPYC).", "PBEsol points that relax a cluster, with the search for lower states (first steps chosen on PET-MAD-S v1.6.0, corrected to them), in the DFT code, 2 runs (100 atoms): 641 to 1,370 s each on 16 vCPUs (Intel Xeon).", "rev-vdW-DF2 points that relax a cluster, with the search for lower states (first steps chosen on PET-MAD-S v1.6.0, corrected to them), in the DFT code, 2 runs (100 atoms): 502 s each on 16 vCPUs (AMD EPYC).", "HSE06+D3(BJ) single point of a cluster on its slab, with the search for lower states, in the DFT code, 2 runs (100 atoms): 127 to 182 s each on one H200.", "r²SCAN+rVV10 single points of a cluster lifted off its slab, with the search for lower states, in the DFT code, 2 runs (4 atoms): 77 to 171 s each on 8 vCPUs (AMD EPYC)."]}